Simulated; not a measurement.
{"formula": "CsGe3TaO9", "space_group": "P-6c2", "property": "orbital make-up of the electronic states", "method": {"name": "r²SCAN, with Löwdin's projections of the states", "program": "our DFT code", "known_error": "In our tests on 61 crystals, our DFT code and VASP agreed within 0.05 eV on a centre and 1 point on a share nine times in ten, but another choice of orbitals often changes a share by 10 to 60% of itself, and typically moves a centre by 0.1 eV, or by 0.3 for an early metal's d and 0.7 for a metal's p."}, "notes": ["Our DFT code projects the states on free atoms' orbitals, made orthogonal by Löwdin's method, and our own script averages over energy, so counts and shares are approximate.", "A shell's centre is the mean energy of the middle 80% of its filled states, over all its element's atoms, and its marks are the means around their 10% and 90% points. Its count includes its share of the bonds, so a formally empty shell has one too.", "What a shell has below the lowest energy that is counted, as in the 2s bands of N, O and F, is left out, so its count can be short.", "Energies are from the valence-band top, and states are counted down to −12 eV, or −17 for Cs 5p and Ge 4s. A shell may have gaps between its marks, so its centre is a mean and needn't be a level. Weight in a distant band can pull a mark far out, and the centre too.", "The shares of the highest filled and the lowest empty state are means over any states that are degenerate with them. Those within 0.3 eV can differ, since a flatter band nearby can outweigh that state.", "The rest of the states lies in shells that aren't named, such as most elements' outer s, or in no orbital, as between the atoms. At the lowest empty state it is so large that the named shells are a poor description. Most metals' empty p shells aren't projected on, so their neighbours' counts and shares take in part of that weight.", "The empty d shell of Cs isn't projected on, so the other atoms' shares take in part of that weight.", "These states are calculated without spin–orbit coupling, which would split Cs 5p and Ta 5d.", "The remaining notes are on the crystal's structure and ground state.", "In a wide-gap oxide of Ti, V, Nb, Ta, Mo or W, the gap in r²SCAN is typically 0 to 15% below the measured edge of absorption, by our tests."], "values": {"filled_shells": {"Cs 5p": {"electrons_per_atom": 6.0, "centre_eV": -5.45, "lower_mark_eV": -5.7, "upper_mark_eV": -4.1}, "Ge 4s": {"electrons_per_atom": 0.5, "centre_eV": -7.46, "lower_mark_eV": -8.1, "upper_mark_eV": -5.1}, "Ge 4p": {"electrons_per_atom": 0.9, "centre_eV": -4.14, "lower_mark_eV": -5.9, "upper_mark_eV": -1.8}, "Ta 5d": {"electrons_per_atom": 2.3, "centre_eV": -3.56, "lower_mark_eV": -6.1, "upper_mark_eV": -2.1}, "O 2p": {"electrons_per_atom": 5.0, "centre_eV": -2.28, "lower_mark_eV": -5.7, "upper_mark_eV": -0.5}}, "shares_within_0.3_eV_of_the_valence_band_top_percent": {"O 2p": 98, "the rest": 1}, "shares_within_0.3_eV_of_the_conduction_band_bottom_percent": {"Ta 5d": 28, "Ge 4s": 25, "O 2p": 13, "Ge 4p": 3, "the rest": 32}, "shares_of_the_highest_filled_state_percent": {"O 2p": 99, "the rest": 1}, "shares_of_the_lowest_empty_state_percent": {"Ge 4s": 26, "Ta 5d": 19, "O 2p": 11, "Ge 4p": 1, "the rest": 42}}, "structure": {"cell": {"a": 7.182, "c": 10.179}, "sites": [["Cs", "2a", 0, 0, 0], ["Ge", "6k", 0.4611, 0.0458, 0.25], ["Ta", "2c", "1/3", "2/3", 0], ["O", "6k", 0.406, 0.2596, 0.25], ["O", "12l", 0.1051, 0.4447, 0.111]], "relaxed_in": "r²SCAN", "starting_structure": "a guess, made by putting other elements into another crystal's structure, and relaxing or resizing it with learned potentials"}, "ground_state": {"method": "r²SCAN", "program": "our DFT code", "energy_above_hull_meV_per_atom": 0, "magnetic_order": "none"}, "notes_on_the_results": {"notes": ["The highest energy at which Cs 5p holds most of the states is −5.42 eV, with no empty range between that and the next filled states."]}, "run_times": {"this_property": ["Our DFT code, r²SCAN single point with density of states (28 atoms, 48 k-points, 486-point k-mesh for the density of states): 28 s on 16 vCPUs (AMD EPYC)."]}}